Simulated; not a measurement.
{"formula": "RhGa4Al", "space_group": "I4/mcm", "property": "plasma frequency and Fermi velocity", "method": {"name": "r²SCAN", "program": "The DFT code and BoltzTraP2 26.3.1", "known_error": "In our tests on 28 metals, its plasma frequencies missed the measured ones by 13% in the median and were mostly too high, most of all in the magnets Fe and FeSn, at 1.7 and 2.6 times the measured."}, "notes": ["BoltzTraP2 interpolated the bands from 1683 irreducible k-points. The sums over the Fermi surface are at 300 K, without spin–orbit coupling. The plasma frequency is Drude's, unscreened. All electrons are taken to have one mean free path λ, which isn't calculated. Correlations that make electrons heavier are left out."], "values": {"plasma_frequency_eV": 4.01, "rms_fermi_velocity_1e5_m_per_s": 4.99, "resistivity_times_mean_free_path_1e-16_ohm_m2": 16.5, "lowest_plasma_frequency_eV": 3.56, "highest_plasma_frequency_eV": 4.79, "resistivity_times_mean_free_path_along_best_axis_1e-16_ohm_m2": 12.0, "resistivity_times_mean_free_path_along_worst_axis_1e-16_ohm_m2": 20.5}, "structure": {"cell": {"a": 6.41, "c": 9.614}, "sites": [["Rh", "4a", 0, 0, 0.25], ["Ga", "16l", 0.1502, 0.6502, 0.1418], ["Al", "4c", 0, 0, 0]], "relaxed_in": "r²SCAN", "starting_structure": "a guess, made by putting other elements into another crystal's structure, and relaxing or resizing it with learned potentials"}, "ground_state": {"method": "r²SCAN", "program": "dft", "energy_above_hull_meV_per_atom": 27, "magnetic_order": "none"}, "notes_on_the_results": {"notes": ["The plasma frequency is 3.56 eV in the ab plane and 4.79 along c, with a root mean square of 4.01. On their own k-mesh, these sums have 0.41 states per eV and atom at the Fermi level.", "The resistivity times λ is 20.5 × 10⁻¹⁶ Ω m² in the ab plane and 12.0 along c, with a harmonic mean of 16.5."]}, "run_times": {"this_property": ["r²SCAN single point with band energies (12 atoms, 6×6×6 k-mesh, bands at 48 k-points): 17 s on 4 vCPUs (AMD EPYC).", "r²SCAN single point with band energies, 8 runs (12 atoms, 6×6×6 k-mesh): from 10 s (bands at 249 k-points) to 40 s (bands at 1,683 k-points) on 16 vCPUs (AMD EPYC), summing to 2.9 min.", "BoltzTraP2, band interpolation and Boltzmann transport, 5 runs (12 atoms): from 4 s (3 bands, 48 irreducible k-points) to 24 s (4 bands, 1,683 irreducible k-points) on 4 vCPUs (AMD EPYC), summing to 45 s.", "Together these used 50 vCPU-minutes."]}}